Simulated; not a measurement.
{"series": "The 180° wall on (010), with the tetragonal pattern reversed and the polar layers in register, which is locally Pbca, moving so that the threefold oxygens pass through the cations' plane, into the next tetrahedron along c, in HfO₂ alloyed with Ti, in arrangement 1", "what_changes": "the share of its Hf that is replaced", "about": "These values are gathered from the members' own records, and the series may have further members that aren't given here. A pair of members is compared in the methods that have both. The methods disagree on it if two put it in opposite orders, each by more than any stated margin, and it's otherwise too close to tell if one is within that margin. Signs are counted likewise. A percentage is null where the mean size is within the margin. Agreement between methods doesn't show that they're right.", "quantities": [{"quantity": "the wall's energy, in mJ/m²", "methods_and_checks": ["Plane-wave PAW DFT at 0 K in the DFT code. The structures are r²SCAN+rVV10's, and the other methods are single points on those, scaled to their own lattices. No directly measured wall energy was found to check these against."], "members": [{"member": "7.1%", "r²SCAN+rVV10": -32.0, "r²SCAN": -20.0, "PBEsol": -25.0, "LDA": -34.0, "HSE06": -12.0}, {"member": "12.5%", "r²SCAN+rVV10": -24.0, "r²SCAN": -11.0, "PBEsol": -17.0, "LDA": -27.0, "HSE06": -2.0}, {"member": "17.9%", "r²SCAN+rVV10": -13.0, "r²SCAN": 1.0, "PBEsol": -8.0, "LDA": -20.0, "HSE06": 12.0}, {"member": "25.0%", "r²SCAN+rVV10": -6.0, "r²SCAN": 10.0, "PBEsol": -1.0, "LDA": -16.0, "HSE06": 23.0}], "agreement": {"margin": 10.0, "all methods": {"on_each_member's_sign": {"agree": 1, "disagree": 2, "too_close_to_tell": 1}, "on_each_pair's_order": {"agree": 3, "disagree": 0, "too_close_to_tell": 3}}, "r²SCAN against r²SCAN+rVV10": {"on_each_member's_sign": {"agree": 2, "disagree": 0, "too_close_to_tell": 2}, "on_each_pair's_order": {"agree": 4, "disagree": 0, "too_close_to_tell": 2}, "mean_difference": 13.8, "mean_absolute_difference_as_percent_of_the_mean_size": 73.3, "mean_absolute_difference_in_changes_between_members_as_percent_of_their_mean_size": 14.6}, "PBEsol against r²SCAN+rVV10": {"on_each_member's_sign": {"agree": 2, "disagree": 0, "too_close_to_tell": 2}, "on_each_pair's_order": {"agree": 3, "disagree": 0, "too_close_to_tell": 3}, "mean_difference": 6.0, "mean_absolute_difference_as_percent_of_the_mean_size": 32.0, "mean_absolute_difference_in_changes_between_members_as_percent_of_their_mean_size": 9.0}, "LDA against r²SCAN+rVV10": {"on_each_member's_sign": {"agree": 3, "disagree": 0, "too_close_to_tell": 1}, "on_each_pair's_order": {"agree": 3, "disagree": 0, "too_close_to_tell": 3}, "mean_difference": -5.5, "mean_absolute_difference_as_percent_of_the_mean_size": 29.3, "mean_absolute_difference_in_changes_between_members_as_percent_of_their_mean_size": 31.5}, "HSE06 against r²SCAN+rVV10": {"on_each_member's_sign": {"agree": 1, "disagree": 1, "too_close_to_tell": 2}, "on_each_pair's_order": {"agree": 4, "disagree": 0, "too_close_to_tell": 2}, "mean_difference": 24.0, "mean_absolute_difference_as_percent_of_the_mean_size": 128.0, "mean_absolute_difference_in_changes_between_members_as_percent_of_their_mean_size": 33.7}}}, {"quantity": "the mean barrier to one step of the wall, in mJ/m²", "methods_and_checks": ["Plane-wave PAW DFT at 0 K in the DFT code. The structures are r²SCAN+rVV10's, and the other methods are single points on those, scaled to their own lattices. These barriers are for a periodic cell, and none has been checked against a measurement. In AlN eight defects' effects on one changed by 100% of their mean size, on average, in a cell of twice the area."], "members": [{"member": "7.1%", "r²SCAN+rVV10": 242.0, "r²SCAN": 251.0, "PBEsol": 236.0, "LDA": 247.0, "HSE06": 274.0}, {"member": "12.5%", "r²SCAN+rVV10": 222.0, "r²SCAN": 230.0, "PBEsol": 215.0, "LDA": 226.0, "HSE06": 251.0}, {"member": "17.9%", "r²SCAN+rVV10": 223.0, "r²SCAN": 239.0, "PBEsol": 216.0, "LDA": 217.0, "HSE06": 268.0}, {"member": "25.0%", "r²SCAN+rVV10": 217.0, "r²SCAN": 236.0, "PBEsol": 209.0, "LDA": 205.0, "HSE06": 272.0}], "agreement": {"margin": 10.0, "all methods": {"on_each_member's_sign": {"agree": 4, "disagree": 0}, "on_each_pair's_order": {"agree": 1, "disagree": 1, "too_close_to_tell": 4}}, "r²SCAN against r²SCAN+rVV10": {"on_each_member's_sign": {"agree": 4, "disagree": 0}, "on_each_pair's_order": {"agree": 3, "disagree": 0, "too_close_to_tell": 3}, "mean_difference": 13.0, "mean_absolute_difference_as_percent_of_the_mean_size": 5.8, "mean_absolute_difference_in_changes_between_members_as_percent_of_their_mean_size": 52.6}, "PBEsol against r²SCAN+rVV10": {"on_each_member's_sign": {"agree": 4, "disagree": 0}, "on_each_pair's_order": {"agree": 3, "disagree": 0, "too_close_to_tell": 3}, "mean_difference": -7.0, "mean_absolute_difference_as_percent_of_the_mean_size": 3.1, "mean_absolute_difference_in_changes_between_members_as_percent_of_their_mean_size": 7.9}, "LDA against r²SCAN+rVV10": {"on_each_member's_sign": {"agree": 4, "disagree": 0}, "on_each_pair's_order": {"agree": 3, "disagree": 0, "too_close_to_tell": 3}, "mean_difference": -2.25, "mean_absolute_difference_as_percent_of_the_mean_size": 3.0, "mean_absolute_difference_in_changes_between_members_as_percent_of_their_mean_size": 80.3}, "HSE06 against r²SCAN+rVV10": {"on_each_member's_sign": {"agree": 4, "disagree": 0}, "on_each_pair's_order": {"agree": 1, "disagree": 0, "too_close_to_tell": 5}, "mean_difference": 40.2, "mean_absolute_difference_as_percent_of_the_mean_size": 17.8, "mean_absolute_difference_in_changes_between_members_as_percent_of_their_mean_size": 119.7}}}]}